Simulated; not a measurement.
{"property": "how strain changes a point defect's energies", "host": "α-Al2O3", "formula": "Al2O3", "defect": "C on a site of Al paired with C on a site of Al", "symbol": "C_Al–C_Al", "method": "Plane-wave PAW DFT, in a supercell of 190 sites with one k-point away from Γ, Gaussian smearing of 0.01 eV and no symmetry, at 0 K and without vibrations, dispersion or spin–orbit coupling. Each charge starts from its own lowest site, structure and spin, which a search of many sites, rebonded shapes and random moves had found in r²SCAN and HSE06, without strain and with an older build. HSE06 relaxed the atoms to 0.005 eV/Å without strain, and to 0.01 at each strain of the series. DD-r²SCAN, r²SCAN and HSEsol each moved the atoms again, without strain. Each method has its own lattice and elastic constants, and its cutoff's middle is 510 eV in HSE06, 570 eV in DD-r²SCAN, 570 eV in r²SCAN and 570 eV in HSEsol. DD-r²SCAN is a dielectric-dependent global hybrid on r²SCAN, whose 32.2% of exact exchange is the inverse of r²SCAN's optical permittivity. G₀W₀ gives only the slope of the host's gap, on r²SCAN's orbitals and lattice and among 4×4×4 k-points. Each relaxed cell was searched for lower electronic states, with an open shell's net spin held. A strained one starts from the unstrained structure and magnetic order, so another form may come lower under strain. Dipoles come from the stress less the perfect supercell's, averaged over the defect's own symmetry. Charged formation energies have Kumagai and Oba's correction, with r²SCAN's static permittivity and its slope in the strain. Their dipoles take the band edge's own slope, in place of the program's estimated offset.", "known_error": "Against measurements, and as a share of their mean size, HSE06 missed the volumes of 12 dopants in Si, Ge, GaAs and diamond by 20% on average, the pressure shifts of 16 levels in Si, Ge, GaAs and InP by 19%, and the traceless dipoles of 6 defects in Si and diamond by 26%, with every clear sign right. Most of those levels' shifts are largely the band's own. No other host was checked, and so no oxide or nitride.", "definitions": "Strain and stress are positive in tension. The conventional cell's a lies along x and its b in the plane of x and y, and tensors are listed as xx, yy, zz, yz, xz and xy. The elastic dipole is minus the formation energy's slope in the strain, with the atoms' chemical potentials fixed. The relaxation volume is that energy's slope in the pressure, where 1 Å³ is 6.24 meV/GPa. It's the crystal's change of volume at a fixed number of sites. An atom's listed neighbours are only its nearest, and may leave out bonds that are over about a tenth longer. A charged defect's values depend on where its electrons go, and have the Fermi level tied to the valence band's top unless they name the conduction band. Where a strain splits either edge, dipoles and slopes take its mean, while the series takes the highest valence state and the lowest conduction one. Under biaxial strain the crystal is a film on the named plane with a free face, and under uniaxial stress a bar along the named direction with free sides, both by linear elasticity. Slopes are for the printed orientation under each equivalent plane or direction. The series takes at each sign the one that lowers the energy most, as if the defect could turn. Each charge is oriented and turned by itself, so the difference of two charges' printed slopes needn't be a level's. The values hold only for the printed form and its copies under the host's symmetry. Any form on an unlike site or along an unlike bond wasn't strained, though it can lie close in energy and have slopes of the other sign.", "notes": ["By the search it can also take the charge -6, -4, -2 and 0, at which it wasn't strained.", "All the methods share a supercell and k-point that needn't have the host's symmetry. Where an unpaired electron has nearly equal orbitals to choose from, that can pick one or turn the dipole.", "In HSE06 the correction for the charge's images gives +5 Å³ of the relaxation volume of the charge +4, which is less sure for that.", "r²SCAN has no value for the charge +3, since its spin was shared out differently."], "host_crystal": {"space_group": "R-3c", "a_b_c_Å": {"HSE06": [4.753, 4.753, 12.98], "DD-r²SCAN": [4.719, 4.719, 12.89], "r²SCAN": [4.759, 4.759, 12.996], "HSEsol": [4.73, 4.73, 12.906]}, "volume_per_atom_Å3": {"HSE06": 8.46, "DD-r²SCAN": 8.29, "r²SCAN": 8.5, "HSEsol": 8.34}, "bulk_modulus_GPa": {"HSE06": 258, "DD-r²SCAN": 277, "r²SCAN": 255, "HSEsol": 266}, "elastic_constants_in_HSE06_GPa": {"C11": 500, "C12": 166, "C13": 121, "C14": 21, "C24": -21, "C33": 503, "C44": 150, "C56": 21, "C66": 167}, "band_gap_eV": {"HSE06": 8.17, "DD-r²SCAN": 10.51, "r²SCAN": 7.15, "HSEsol": 8.29}, "gap_under_pressure_meV_per_GPa": {"HSE06": 51.3, "DD-r²SCAN": 50.2, "r²SCAN": 49.6, "HSEsol": 49.6, "G₀W₀": 56.8}, "dipole_to_add_per_unit_charge_for_the_conduction_band_in_HSE06_eV": [17.6, 17.6, 5.3, 0.0, 0.0, 0.0]}, "states": [{"charge": 4, "net_spin_μB": 2, "structure_in_HSE06": {"point_group_within_0.04_Å": "-1", "in_words": "One C lies between the sites, with 3 O at 1.26 to 1.31 Å. A second has the same distances. A site of Al, which in the perfect crystal has 6 neighbours at a mean 1.91 Å, is empty, with 3 O at 1.53 to 1.59 Å and 3 O at 2.08 to 2.28 Å from its middle. A second has the same distances. The host's other largest moves are O by 0.43 Å, O by 0.43 Å, O by 0.38 Å and O by 0.38 Å. The largest moments, in μB, are 0.73 on O and 0.73 on O.", "nearest_atoms_Å": ["C -1.18 0.69 1.10", "C 1.18 -0.69 -1.10", "O -0.55 -0.40 1.21", "O 0.55 0.40 -1.21", "O -2.48 0.71 1.06", "O 2.48 -0.71 -1.06", "O 0.54 -1.82 -1.05", "O -0.54 1.82 1.05", "O 1.95 0.58 1.23", "O -1.95 -0.58 -1.23", "O -1.93 2.05 -1.27", "O 1.93 -2.05 1.27"]}, "Bader_charges_and_volumes_in_HSE06": "C +2.39 e and 2.6 Å³; C +2.39 e and 2.6 Å³; the perfect host's Al +2.59 e and 3.1 Å³; the perfect host's O -1.72 e and 12.0 Å³", "elastic_dipole_eV": {"HSE06": [-5.0, -6.1, 46.7, 7.6, 3.1, -1.6], "DD-r²SCAN": [-6.2, -6.5, 48.0, 7.9, 3.9, -1.8], "r²SCAN": [-5.6, -7.5, 45.6, 6.6, 1.9, -1.7], "HSEsol": [-5.7, -7.1, 45.7, 7.5, 2.4, -1.4]}, "relaxation_volume_Å3": {"HSE06": 8.1, "DD-r²SCAN": 7.5, "r²SCAN": 7.5, "HSEsol": 7.4}, "relaxation_volume_with_the_Fermi_level_at_the_conduction_band_Å3": {"HSE06": 41.0, "DD-r²SCAN": 39.7, "r²SCAN": 39.3, "HSEsol": 39.1}, "slopes_of_the_formation_energy": {"meV_per_%_of_biaxial_strain": {"(0 0 1)": {"HSE06": 336, "DD-r²SCAN": 358, "r²SCAN": 346, "HSEsol": 357}}, "meV_per_%_of_strain_under_uniaxial_stress": {"[1 0 0]": {"HSE06": 124, "DD-r²SCAN": 139, "r²SCAN": 122, "HSEsol": 129}, "[0 1 0]": {"HSE06": 91, "DD-r²SCAN": 94, "r²SCAN": 100, "HSEsol": 104}, "[1 1 0]": {"HSE06": 138, "DD-r²SCAN": 147, "r²SCAN": 144, "HSEsol": 144}}}}, {"charge": 3, "net_spin_μB": 1, "structure_in_HSE06": {"point_group_within_0.04_Å": "1", "in_words": "One C lies between the sites, with 3 O at 1.26 to 1.31 Å. One C lies between the sites, with 3 O at 1.26 to 1.30 Å. A site of Al, which in the perfect crystal has 6 neighbours at a mean 1.91 Å, is empty, with 3 O at 1.53 to 1.56 Å and 3 O at 2.09 to 2.29 Å from its middle. A site of Al, which in the perfect crystal has 6 neighbours at a mean 1.91 Å, is empty, with 3 O at 1.56 to 1.59 Å, 2 O at 2.08 to 2.10 Å and 1 O at 2.29 Å from its middle. The host's other largest moves are O by 0.44 Å, O by 0.43 Å, O by 0.37 Å and O by 0.36 Å. The largest moments, in μB, are 0.72 on O.", "nearest_atoms_Å": ["C 0.00 1.38 -1.10", "C -0.01 -1.38 1.12", "O -0.63 -0.28 1.20", "O 0.62 0.30 -1.20", "O -1.30 1.39 -1.05", "O 1.30 -1.39 1.10", "O 0.64 2.52 -1.07", "O -0.65 -2.51 1.12", "O 0.77 -2.66 -1.22", "O 1.48 1.41 1.23", "O -1.52 -1.39 -1.22", "O -0.81 2.70 1.26"]}, "Bader_charges_and_volumes_in_HSE06": "C +2.39 e and 2.6 Å³; C +2.39 e and 2.5 Å³", "elastic_dipole_eV": {"HSE06": [-9.6, -5.3, 37.2, -0.5, 6.0, -1.2], "DD-r²SCAN": [-10.7, -6.2, 37.9, -0.2, 6.4, -1.5], "HSEsol": [-10.3, -6.1, 36.1, -0.9, 5.7, -1.1]}, "relaxation_volume_Å3": {"HSE06": 5.3, "DD-r²SCAN": 4.6, "HSEsol": 4.6}, "relaxation_volume_with_the_Fermi_level_at_the_conduction_band_Å3": {"HSE06": 29.9, "DD-r²SCAN": 28.8, "HSEsol": 28.4}, "slopes_of_the_formation_energy": {"meV_per_%_of_biaxial_strain": {"(0 0 1)": {"HSE06": 329, "DD-r²SCAN": 351, "HSEsol": 346}}, "meV_per_%_of_strain_under_uniaxial_stress": {"[1 0 0]": {"HSE06": 143, "DD-r²SCAN": 153, "HSEsol": 148}, "[0 1 0]": {"HSE06": 78, "DD-r²SCAN": 83, "HSEsol": 88}, "[1 1 0]": {"HSE06": 124, "DD-r²SCAN": 136, "HSEsol": 129}}}}, {"charge": 2, "net_spin_μB": 0, "structure_in_HSE06": {"point_group_within_0.1_Å": "-1", "in_words": "One C lies between the sites, with 3 O at 1.26 to 1.31 Å. A second has the same distances. A site of Al, which in the perfect crystal has 6 neighbours at a mean 1.91 Å, is empty, with 3 O at 1.55 to 1.59 Å, 2 O at 2.09 to 2.11 Å and 1 O at 2.29 Å from its middle. A second has the same distances. The host's other largest moves are O by 0.43 Å, O by 0.43 Å, O by 0.37 Å and O by 0.37 Å.", "nearest_atoms_Å": ["C 0.01 1.38 -1.12", "C -0.01 -1.38 1.12", "O -0.63 -0.29 1.20", "O 0.63 0.29 -1.20", "O -1.29 1.39 -1.10", "O 1.29 -1.39 1.10", "O 0.66 2.52 -1.12", "O -0.66 -2.52 1.12", "O 0.77 -2.66 -1.22", "O -0.76 2.66 1.22", "O -1.52 -1.39 -1.22", "O 1.52 1.39 1.21"]}, "Bader_charges_and_volumes_in_HSE06": "C +2.39 e and 2.5 Å³; C +2.39 e and 2.5 Å³", "elastic_dipole_eV": {"HSE06": [-11.5, -6.2, 28.9, 0.8, 3.6, -2.1], "DD-r²SCAN": [-12.8, -7.2, 28.9, 0.7, 3.6, -2.2], "r²SCAN": [-11.5, -6.3, 28.4, 0.7, 3.6, -2.1], "HSEsol": [-12.3, -6.9, 27.7, 0.6, 3.4, -2.1]}, "relaxation_volume_Å3": {"HSE06": 2.9, "DD-r²SCAN": 2.2, "r²SCAN": 2.7, "HSEsol": 2.2}, "relaxation_volume_with_the_Fermi_level_at_the_conduction_band_Å3": {"HSE06": 19.3, "DD-r²SCAN": 18.3, "r²SCAN": 18.6, "HSEsol": 18.1}, "slopes_of_the_formation_energy": {"meV_per_%_of_biaxial_strain": {"(0 0 1)": {"HSE06": 316, "DD-r²SCAN": 340, "r²SCAN": 312, "HSEsol": 331}}, "meV_per_%_of_strain_under_uniaxial_stress": {"[1 0 0]": {"HSE06": 147, "DD-r²SCAN": 157, "r²SCAN": 145, "HSEsol": 153}, "[0 1 0]": {"HSE06": 63, "DD-r²SCAN": 71, "r²SCAN": 63, "HSEsol": 70}, "[1 1 0]": {"HSE06": 122, "DD-r²SCAN": 131, "r²SCAN": 123, "HSEsol": 127}}}}], "levels": [{"transition": "(+4/+3)", "above_the_valence_band_eV": {"HSE06": 0.09, "DD-r²SCAN": 1.12, "HSEsol": 0.02}, "growth_of_its_distance_from_the_valence_band_meV_per_GPa": {"HSE06": -18, "DD-r²SCAN": -18, "HSEsol": -17}, "growth_of_its_distance_from_the_conduction_band_meV_per_GPa": {"HSE06": 69, "DD-r²SCAN": 68, "HSEsol": 67}}, {"transition": "(+3/+2)", "above_the_valence_band_eV": {"HSE06": 0.29, "DD-r²SCAN": 1.31, "HSEsol": 0.21}, "growth_of_its_distance_from_the_valence_band_meV_per_GPa": {"HSE06": -15, "DD-r²SCAN": -15, "HSEsol": -15}, "growth_of_its_distance_from_the_conduction_band_meV_per_GPa": {"HSE06": 66, "DD-r²SCAN": 65, "HSEsol": 64}}], "agreement_of_the_methods": "Each of the defect's volumes and slopes has 3 to 4 methods. Of the 22 that aren't close to zero, they agree on every sign, and their range is a median 7% of the largest size. They agree on the order of the charges' volumes.", "series_in_HSE06": {"hydrostatic_pressure": {"volume_change_%": [-1.5, 0.0, 1.5], "pressure_GPa": [3.99, 0.0, -3.74], "band_gap_eV": [8.369, 8.17, 7.973], "charge_+4": {"change_in_formation_energy_meV": [187, 0, -205], "the_same_at_the_conduction_band_meV": [983, 0, -993], "mean_distance_from_C_to_its_3_nearest_O_Å": [1.288, 1.289, 1.291]}, "charge_+3": {"change_in_formation_energy_meV": [123, 0, -142], "the_same_at_the_conduction_band_meV": [720, 0, -733], "mean_distance_from_C_to_its_3_nearest_O_Å": [1.288, 1.29, 1.291]}, "charge_+2": {"change_in_formation_energy_meV": [64, 0, -85], "the_same_at_the_conduction_band_meV": [462, 0, -479], "mean_distance_from_C_to_its_3_nearest_O_Å": [1.288, 1.29, 1.291]}, "(+4/+3)_above_the_valence_band_eV": [0.029, 0.094, 0.157], "(+3/+2)_above_the_valence_band_eV": [0.228, 0.286, 0.342]}, "biaxial_strain_on_(0 0 1)": {"strain_%": [-2.0, -1.0, 0.0, 1.0, 2.0], "stress_GPa": [-13.01, -6.29, 0.0, 5.88, 11.37], "volume_change_per_unit_strain": 1.52, "band_gap_eV": [8.594, 8.408, 8.17, 7.843, 7.519], "rise_of_the_valence_top_beyond_its_mean_slope_meV": [222, 88, 0, -2, -6], "charge_+4": {"change_in_formation_energy_meV": [121, -5, 0, 296, 525], "the_same_at_the_conduction_band_meV": [1817, 947, 0, -1012, -2079], "mean_distance_from_C_to_its_3_nearest_O_Å": [1.285, 1.287, 1.289, 1.291, 1.293]}, "charge_+3": {"change_in_formation_energy_meV": [-67, -81, 0, 291, 525], "the_same_at_the_conduction_band_meV": [1205, 633, 0, -690, -1428], "mean_distance_from_C_to_its_3_nearest_O_Å": [1.285, 1.287, 1.29, 1.292, 1.293]}, "charge_+2": {"change_in_formation_energy_meV": [-255, -156, 0, 286, 525], "the_same_at_the_conduction_band_meV": [593, 320, 0, -368, -777], "mean_distance_from_C_to_its_3_nearest_O_Å": [1.285, 1.287, 1.29, 1.292, 1.293]}, "(+4/+3)_above_the_valence_band_eV": [-0.095, 0.018, 0.094, 0.089, 0.094], "notes": ["At -2%, (+4/+3) lies in the valence band, so the charge +4 isn't stable in the gap there, though the supercell holds it."], "(+3/+2)_above_the_valence_band_eV": [0.098, 0.211, 0.286, 0.281, 0.285]}, "uniaxial_stress_along_[1 0 0]_unless_another_is_named": {"strain_%": [-1.0, 0.0, 1.0], "stress_GPa": [-4.3, 0.0, 4.23], "volume_change_per_unit_strain": 0.53, "band_gap_eV": [8.242, 8.17, 8.053], "rise_of_the_valence_top_beyond_its_mean_slope_meV": [40, 0, 0], "charge_+4": {"direction": ["[1 1 0]", null, "[0 1 0]"], "change_in_formation_energy_meV": [15, 0, 72], "the_same_at_the_conduction_band_meV": [303, 0, -396], "mean_distance_from_C_to_its_3_nearest_O_Å": [1.289, 1.289, 1.29]}, "charge_+3": {"direction": ["[1 0 0]", null, "[0 1 0]"], "change_in_formation_energy_meV": [-27, 0, 61], "the_same_at_the_conduction_band_meV": [189, 0, -290], "mean_distance_from_C_to_its_3_nearest_O_Å": [1.289, 1.29, 1.29]}, "charge_+2": {"direction": ["[1 0 0]", null, "[0 1 0]"], "change_in_formation_energy_meV": [-74, 0, 49], "the_same_at_the_conduction_band_meV": [71, 0, -185], "mean_distance_from_C_to_its_3_nearest_O_Å": [1.289, 1.29, 1.29]}, "(+4/+3)_above_the_valence_band_eV": [0.052, 0.094, 0.083], "(+3/+2)_above_the_valence_band_eV": [0.24, 0.286, 0.274]}}, "run_times": ["HSE06 relaxation and search for lower states of the perfect supercell, in the DFT code (190 atoms): 35 s on one H200.", "HSE06 relaxation and search for lower states, in the DFT code, 3 runs (190 atoms): 25 to 38 s each on one H100.", "HSE06 relaxations and searches for lower states under strain of the perfect supercell, in the DFT code (190 atoms): 43 s on one H100.", "HSE06 relaxations and searches for lower states under strain of the perfect supercell, in the DFT code, 4 runs (190 atoms): 38 to 74 s each on one H200.", "HSE06 relaxations and searches for lower states under strain, in the DFT code, 3 runs (190 atoms): 172 to 225 s each on one H100.", "DD-r²SCAN relaxation and search for lower states of the perfect supercell, in the DFT code (190 atoms): 36 s on one H200.", "DD-r²SCAN relaxation and search for lower states, in the DFT code, 3 runs (190 atoms): 34 to 48 s each on one H100.", "r²SCAN relaxation and search for lower states of the perfect supercell, in the DFT code (190 atoms): 118 s on 8 vCPUs (AMD EPYC).", "r²SCAN relaxation and search for lower states, in the DFT code, 3 runs (190 atoms): 521 to 1,774 s each on 8 vCPUs (Intel Xeon).", "HSEsol relaxation and search for lower states of the perfect supercell, in the DFT code (190 atoms): 35 s on one H200.", "HSEsol relaxation and search for lower states, in the DFT code, 3 runs (190 atoms): 37 to 48 s each on one H100."]}